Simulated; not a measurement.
{"subject": "The ideal tensile strength of the Σ9 (221)[1-10] symmetric tilt boundary of Cu (fcc), with Se in place of Cu", "series": ["Tensile strength of the Σ9 (221)[1-10] symmetric tilt boundary of Cu (fcc) with guests, at 2.6 atoms per nm²", "Tensile strength of grain boundaries of Cu (fcc) with Se"], "method": "Plane-wave PAW DFT in VASP 6.6.1 (our patched build, which its runs name), at 0 K, without vibrations or spin–orbit coupling. A periodic bicrystal is stretched along its boundaries' normal, with its width held at the bulk's and no shear strain, and its atoms are relaxed at each step. The strength is the highest normal stress on that path. r²SCAN, PBEsol and RPBE each have a path of their own, on their own lattice and with their own random shaking. The cell is too small for a crack or a dislocation to start locally, so this is an ideal strength, far above a real one. The cell has 80 sites, is 5.1 Å across at its narrowest, and has two equivalent boundaries about 12 Å apart. Their starting form was proposed by a search on potentials, relaxed by DFT in our DFT code, and scaled to VASP's lattice. Strains count from that clean cell's height. Each boundary has one Se atom for every 0.39 nm², started at the site that was lowest for it in a wider cell, though another may be lower at this coverage. Whether so much would gather there isn't tested. A large guest's path starts compressed, and that of a small one on a site may start stretched. The clean boundary is pulled in the same cell, which may be wider than its smallest repeat, and so weaker. The steps are of 3% strain, until the stress has fallen by a fifth, or for three steps after its highest. A bicrystal goes on past such a fall while it has slid more than it has opened, and for up to six steps after its highest while its stress is rising again. Two more, of 1.5% and 0.75%, then start from the highest point so far, and from any earlier peak that it fell a fifth from. In a bicrystal they also start wherever a steep rise broke off, if it could have passed the highest stress by a tenth within them. Each step's start is shaken by 0.02 Å, and relaxed without symmetry, by an optimiser of ours, to 0.008 eV/Å, or until its stress is 30% under the highest. So a stress that is marked as not fully relaxed shows only where we stopped, and might have fallen to nothing. No test for saddles follows, and the highest point usually lies slightly past an instability. The datasets are Cu and Se, the cutoff is 450 eV, and the Gaussian smearing is 0.15 eV. The bicrystal's mesh is 6×4×1. Stresses are corrected for the basis's own (Pulay) stress, which was found from the bulk's energies, and is +0.9 GPa in r²SCAN. The k-points that are listed for the lattice's runs are counted before the crystal's symmetry reduced them. The paths have no spin.", "known_errors": "In our tests, other shaking and a finer k-mesh changed 15 strengths of six boundaries by a median 2%, but one by over 10% (Cu with Bi), and moved Cu's stresses before the peak by up to 9% of its strength, and Al's by about 5%. Merely rerunning an Ir boundary that rearranges changed its strength by up to 12%. Doubling the cell's narrow side lowered the strength of Mo's Σ5 (310) by 11%, and made the Σ3 (111) of Mo and W give way sooner too, but didn't change that of NiAl's Σ5 (310). A second code, our DFT code, with the unstretched cell's height and shear relaxed, gave seven r²SCAN strengths from 5% lower to 0.5% higher. ", "lab_check": "This sort passed its lab check, of the sign of a guest's effect in metals, but with no margin. By the median of two or three boundaries, r²SCAN had the right sign for 36 of 37 pairs of guest and metal that mechanical tests find embrittled, and for 4 of 6 that they find strengthened. Three of those six changes are within 2% of zero, and it wrongly has Th weaken Ir by about 30%. Two more pairs had too few values. Most of the measurements are loose, and the strengths' sizes are unchecked.", "the_clean_boundary": {"strain_percent_and_stress_GPa": {"r²SCAN": [[0.0, -0.2], [3.0, 5.7], [6.0, 10.1], [9.0, 13.5], [10.5, 14.8], [11.25, 15.4], [12.0, 12.2], [15.0, 13.1], [18.0, 12.0, "not fully relaxed"]], "PBEsol": [[0.0, 0.0], [3.0, 6.1], [6.0, 10.5], [9.0, 14.0], [12.0, 16.6], [12.75, 12.5], [13.5, 12.8], [15.0, 13.8], [18.0, 12.2], [21.0, 11.0, "not fully relaxed"]], "RPBE": [[0.0, -0.2], [3.0, 4.2], [6.0, 7.5], [9.0, 10.1], [12.0, 11.9], [12.75, 8.9], [13.5, 9.0], [15.0, 9.7], [18.0, 8.2, "not fully relaxed"], [21.0, 8.1, "not fully relaxed"]]}, "strength_GPa": {"r²SCAN": 15.4, "PBEsol": 16.6, "RPBE": 11.9}, "r²SCAN_at_the_highest_stress": {"mean_sideways_stress_GPa": 8.6, "shear_stress_on_the_plane_GPa": 0.0}, "r²SCAN_structures": {"most_stretched_bond": {"atoms": "Cu–Cu", "length_A": {"at_0_percent": 2.45, "at_the_highest_stress": 2.84}, "its_nearer_atom_from_a_boundary_A": 0.5}, "roomiest_hole": {"at_0_percent": {"radius_to_the_nearest_nucleus_A": 1.9, "that_atom's_first_distance_from_a_boundary_A": 1}, "at_the_highest_stress": {"radius_to_the_nearest_nucleus_A": 2.2, "that_atom's_first_distance_from_a_boundary_A": 1}, "at_18_percent_not_fully_relaxed": {"radius_to_the_nearest_nucleus_A": 2.8, "that_atom's_first_distance_from_a_boundary_A": 1}}, "largest_sideways_slip_between_neighbours_A": {"at_the_highest_stress": 0.1, "at_18_percent_not_fully_relaxed": 1.9}}}, "the_boundary_with_Se": {"strain_percent_and_stress_GPa": {"r²SCAN": [[0.0, -3.3], [3.0, 2.5], [6.0, 7.2], [9.0, 10.6], [10.5, 11.9], [11.25, 12.5], [12.0, 9.5], [15.0, 9.5], [18.0, 10.7], [18.75, 10.3, "not fully relaxed"], [19.5, 9.5, "not fully relaxed"], [21.0, 7.6, "not fully relaxed"], [24.0, 6.6, "not fully relaxed"]], "PBEsol": [[0.0, -2.8], [3.0, 3.2], [6.0, 7.9], [9.0, 11.5], [10.5, 12.8], [11.25, 13.4], [12.0, 10.9], [15.0, 11.8], [15.75, 12.4], [16.5, 11.5], [18.0, 11.6, "not fully relaxed"], [21.0, 8.1, "not fully relaxed"], [24.0, 6.7, "not fully relaxed"]], "RPBE": [[0.0, -2.5], [3.0, 1.9], [6.0, 5.4], [9.0, 8.1], [10.5, 9.0], [11.25, 9.4], [12.0, 5.2, "not fully relaxed"]]}, "strength_GPa": {"r²SCAN": 12.5, "PBEsol": 13.4, "RPBE": 9.4}, "r²SCAN_at_the_highest_stress": {"mean_sideways_stress_GPa": 6.9, "shear_stress_on_the_plane_GPa": 0.1}, "r²SCAN_structures": {"most_stretched_bond": {"atoms": "Cu–Cu", "length_A": {"at_0_percent": 2.47, "at_the_highest_stress": 2.93}, "its_nearer_atom_from_a_boundary_A": 0.5}, "roomiest_hole": {"at_0_percent": {"radius_to_the_nearest_nucleus_A": 2.0, "that_atom's_first_distance_from_a_boundary_A": 2}, "at_the_highest_stress": {"radius_to_the_nearest_nucleus_A": 2.2, "that_atom's_first_distance_from_a_boundary_A": 2}, "at_24_percent_not_fully_relaxed": {"radius_to_the_nearest_nucleus_A": 3.6, "that_atom's_first_distance_from_a_boundary_A": 1}}, "largest_sideways_slip_between_neighbours_A": {"at_the_highest_stress": 0.2, "at_24_percent_not_fully_relaxed": 3.1}}}, "result": {"strength_GPa": {"r²SCAN": 12.5, "PBEsol": 13.4, "RPBE": 9.4}, "change_from_the_clean_boundary_percent": {"r²SCAN": -18.6, "PBEsol": -19.4, "RPBE": -20.9}, "agreement": "The methods span 30% of the highest strength. In r²SCAN, PBEsol and RPBE it's weaker than the clean boundary."}, "structure": {"about": "The bicrystal at its highest stress, relaxed in r²SCAN, in Cartesian Å. Its boundaries began near 0.5 and 0.0 of its height.", "cell": [[5.067, 0.0, 0.0], [2.533, 7.6, 0.0], [0.0, 0.0, 27.139]], "atoms": ["Cu 1.29 2.79 1.44", "Cu 5.08 4.96 1.83", "Cu 6.34 7.06 2.65", "Cu 5.08 1.60 3.45", "Cu 6.34 3.76 3.87", "Cu 5.07 5.88 4.49", "Cu 1.27 0.36 5.26", "Cu 5.07 2.53 5.83", "Cu 6.33 4.67 6.40", "Cu 5.07 6.74 7.15", "Cu 1.27 1.27 7.73", "Cu 5.06 3.44 8.30", "Cu 6.33 5.53 9.05", "Cu 5.06 7.64 9.69", "Cu 1.26 2.20 10.11", "Cu 5.05 4.34 10.91", "Cu 6.32 6.49 11.69", "Cu 5.05 1.01 12.12", "Cu 5.07 6.91 14.11", "Cu 6.34 4.86 15.06", "Cu 5.05 2.68 15.60", "Cu 1.27 0.50 16.13", "Cu 5.07 6.06 16.90", "Cu 1.27 3.88 17.50", "Cu 5.07 1.71 18.04", "Cu 6.34 7.24 18.82", "Cu 5.07 5.09 19.38", "Cu 1.27 2.93 19.98", "Cu 5.07 0.86 20.71", "Cu 6.34 6.30 21.30", "Cu 5.07 4.16 21.88", "Cu 1.27 2.08 22.65", "Cu 5.07 -0.08 23.20", "Cu 6.34 5.34 23.79", "Cu 5.07 3.29 24.56", "Cu 1.29 1.11 25.09", "Cu 5.07 6.52 25.63", "Cu 6.34 4.48 26.59", "Cu 2.55 0.63 0.54", "Cu 3.81 2.79 1.44", "Cu 2.54 4.90 1.87", "Cu 3.82 7.06 2.65", "Cu 2.55 1.57 3.34", "Cu 3.80 3.76 3.87", "Cu 2.54 5.87 4.51", "Cu 3.80 0.35 5.26", "Cu 2.54 2.52 5.81", "Cu 3.80 4.67 6.41", "Cu 2.53 6.73 7.16", "Cu 3.80 1.28 7.75", "Cu 2.53 3.45 8.30", "Cu 3.80 5.52 9.07", "Cu 2.52 7.64 9.69", "Cu 3.79 2.23 10.22", "Cu 2.53 4.34 10.91", "Cu 3.79 6.44 11.73", "Cu 2.52 1.01 12.12", "Cu 3.78 3.17 13.01", "Cu 2.54 6.91 14.10", "Cu 3.80 4.87 15.06", "Cu 2.56 2.68 15.59", "Cu 3.80 0.49 16.10", "Cu 2.53 6.05 16.90", "Cu 3.80 3.89 17.49", "Cu 2.54 1.71 18.05", "Cu 3.80 7.23 18.81", "Cu 2.54 5.09 19.39", "Cu 3.80 2.93 19.97", "Cu 2.53 0.86 20.72", "Cu 3.80 6.31 21.31", "Cu 2.54 4.15 21.87", "Cu 3.80 2.08 22.64", "Cu 2.54 -0.09 23.20", "Cu 3.80 5.34 23.79", "Cu 2.54 3.30 24.60", "Cu 3.78 1.12 25.10", "Cu 2.54 6.54 25.63", "Cu 3.81 4.48 26.58", "Se 1.25 3.13 13.01", "Se 5.08 0.66 0.56"]}, "run_times": ["r²SCAN stresses of the perfect crystal, for its lattice, in VASP (1 atoms): 138 s on 16 vCPUs (AMD EPYC).", "PBEsol stresses of the perfect crystal, for its lattice, in VASP (1 atoms): 50 s on 16 vCPUs (AMD EPYC).", "RPBE stresses of the perfect crystal, for its lattice, in VASP (1 atoms): 86 s on 16 vCPUs (AMD EPYC).", "r²SCAN relaxation in VASP, 22 runs (80 atoms): 3,413 to 29,764 s each on 32 vCPUs (AMD EPYC, Intel Xeon).", "PBEsol relaxation in VASP, 23 runs (80 atoms): 1,285 to 25,639 s each on 32 vCPUs (AMD EPYC, Intel Xeon).", "RPBE relaxation in VASP, 17 runs (80 atoms): 1,489 to 20,824 s each on 32 vCPUs (AMD EPYC, Intel Xeon)."]}